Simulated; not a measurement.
{"reaction": "Ga(C2H5)3 + Cl → Ga(CH3CH)(C2H5)2 + HCl", "what": "Abstraction in the gas: Cl takes H from C.", "about": "One reaction of two uncharged molecules in the gas. The first is a precursor for atomic layer or chemical vapour deposition, a fragment of one or the product of its earlier exchanges, and the other a co-reactant, etchant, by-product or radical that it may meet. Such reactions run where doses overlap, and are only analogues of those on a surface. The reaction was listed by rule, so the same pair may react faster in another way, and its molecules may never have been made. Each is taken as a monomer, though some, such as BH3 and many of Al's, dimerise. Formulas show which atoms are joined, and no multiple bonds.", "method": {"program": "PySCF 2.15.1, in Gaussian basis sets with density fitting. Elements beyond Kr have scalar-relativistic core potentials, and lighter ones no relativity.", "search": "The learned potential OrbMol-v2 searched each molecule's shapes, conformers and spins. It sought the path from random guesses with the bonds half made, and by drawing the free molecules together, and followed each saddle down on both sides. Isomers of one complex are taken to interconvert freely.", "structures": "The lowest few forms of each molecule and the lowest path's saddles were relaxed in ωB97X-D3(BJ), in def2-TZVP with def2-SVP on C and H. So were that path's intermediates, and the reactants' complex and the deepest one where the potential binds them by over 34 kJ/mol, in one whole spin. That functional also gave the harmonic vibrations (by finite differences), the dipoles, the Mayer bond orders and the Hirshfeld charges, whose free atoms are spherical, spin-restricted Hartree–Fock ones.", "energies": "Single points on those structures in def2-TZVPD, with no counterpoise correction. ωB97M-V is the main method, and each molecule has the spin that is lowest in it. Open shells are unrestricted, and so is a singlet saddle, pair's complex or molecule with a partly filled d shell, where ωB97X-D3(BJ) finds that lower. Those states were tested for stability only in that functional, from which the others start. The d⁰ molecules of Cr, Ru and Os were tested too, unless a doubt says otherwise, but are taken as open shells only where all four functionals prefer that by 8 kJ/mol or more, since exact exchange favours it. Other singlet molecules are restricted and untested. r²SCAN has no exact exchange, and usually puts barriers too low. Spin–orbit coupling is left out, but for the levels of free O, OH and halogen atoms, which are from separate first-order PBE0 runs in our DFT code.", "thermal_terms": "Ideal gases at 1 bar, of rigid rotors with unscaled harmonic vibrations, each in one conformer. The entropy of modes under about 100 cm⁻¹ is damped by Grimme's formula. All the methods share these terms.", "rates": "Transition-state theory from the free reactants over each saddle, with Eckart's tunnelling. That is in series with their meeting, as hard spheres 5 Å across, and with the products' parting, by detailed balance with such a meeting (or for a single product, with its falling apart at kT/h). They're forward rates, in the limit of high pressure, with any complex in a steady state. An error of 10 kJ/mol changes one eightfold at 300 °C. The shared entropies' error can be tenfold too, and isn't in the spread."}, "known_errors": ["Against measurements on small molecules, ωB97M-V missed three of our five marks. Its reaction enthalpies are off by 7 kJ/mol on average (8%) in 27 cases with no transition metal, which passed, and by 20 (24%) in 14 with one, which missed. Its 16 rates of abstraction are off threefold on average, which passed. Its 12 other rates are off twentyfold, and their changes between like cases by 106%, which missed. The worst are its only two of transition metals: Ti(NMe2)4 with NH3 is ten million times too slow, for no known reason, and Fe(CO)4 with H2, which changes spin, 20,000 times too fast. Its 20 activation energies are off by 7 kJ/mol (42%), which missed. In that order CCSD(T), which lacks that Ti case, is off by 6%, 16%, elevenfold, eightfold and 21%. Four more cases have no calculated rate. Nearly all the rates are of silanes and germanes, and none is of Mo, W, Ru, Rh or Ir, nor of an exchange between centres, a silylation, an addition to an oxo or a transfer of O.", "In 47 random cases with a rate, most of them small, a separate search from other random starts gave one over ten times higher in 1 (2%), by 300,000 times, and over ten times lower in 2.", "DFT refines only the potential's lowest saddle for a stage, unless that fails. "], "molecules": {"Ga(C2H5)3": {"spin": "singlet", "reacting_bonds": ["C–H 1.11 Å, order 0.92"], "charges_e": ["Ga +0.50", "C -0.23"], "dipole_D": 0.0, "symmetry_number": 3}, "Cl": {"spin": "doublet", "dipole_D": 0.0, "symmetry_number": 1}, "Ga(CH3CH)(C2H5)2": {"spin": "doublet", "charges_e": ["Ga +0.46"], "dipole_D": 0.57, "symmetry_number": 1}, "HCl": {"spin": "singlet", "reacting_bonds": ["Cl–H 1.28 Å, order 0.99"], "charges_e": ["Cl -0.13"], "dipole_D": 1.26, "symmetry_number": 1}}, "reaction_enthalpy_at_298_K_kJ_mol": {"ωB97M-V": -40.1, "PW6B95-D3(BJ)": -42.0, "PBE0-D3(BJ)": -45.1, "r²SCAN-D4": -56.8, "range": "16.7 kJ/mol, 36% of their mean size", "signs": "agree"}, "of_which_zero_point_kJ_mol": -15.6, "reaction_entropy_at_298_K_J_mol_K": 32.4, "ωB97M-V_reaction_free_energy_at_1_bar_kJ_mol": {"100 °C": -52.4, "200 °C": -55.9, "300 °C": -59.4, "400 °C": -63.0}, "paths": [{"whole_spin": "doublet", "tries": 224, "path": "The lowest found. A lower one may exist.", "stages": [{"saddle_between": "the reactants' complex and the products' complex, by descents on the potential, whose saddle is like this one", "imaginary_mode_cm-1": "178i", "enthalpy_over_the_free_reactants_at_298_K_kJ_mol": {"ωB97M-V": -57.9, "PW6B95-D3(BJ)": -64.5, "PBE0-D3(BJ)": -75.4, "r²SCAN-D4": -92.0, "range": "34.1 kJ/mol, 47% of their mean size", "signs": "agree"}, "of_which_zero_point_kJ_mol": -13.8, "entropy_at_298_K_J_mol_K": -113.3, "parting": ["C–H 1.63 Å, order 0.24"], "forming": ["Cl–H 1.40 Å, order 0.71"], "other_bonds_between_the_two": ["Ga–Cl 2.83 Å, order 0.23"], "charge_on_the_first_reactants_atoms_e": 0.13, "spin_on_them": 0.85, "structure_Å": "Ga 0.00 0.00 0.00; C 0.55 -1.84 0.43; H -0.09 -2.21 1.26; H 0.30 -2.47 -0.43; C 2.03 -1.98 0.80; H 2.29 -1.38 1.69; H 2.32 -3.02 1.01; H 2.68 -1.62 -0.02; C -1.73 0.55 -0.76; H -1.60 1.50 -1.30; H -2.43 0.76 0.07; C -2.33 -0.52 -1.69; H -3.30 -0.21 -2.12; H -2.49 -1.47 -1.17; H -1.65 -0.73 -2.54; C 1.25 1.47 0.54; H 1.66 1.04 -0.99; H 2.15 1.25 1.12; C 0.89 2.93 0.51; H 0.07 3.15 -0.19; H 0.55 3.25 1.52; H 1.75 3.57 0.26; Cl 1.66 0.44 -2.25"}], "lowest_complexes_found": [{"what": "the reactants' complex", "enthalpy_over_the_free_reactants_at_298_K_kJ_mol": {"ωB97M-V": -206.7, "PW6B95-D3(BJ)": -214.6, "PBE0-D3(BJ)": -215.3, "r²SCAN-D4": -233.7, "range": "27.0 kJ/mol, 12% of their mean size", "signs": "agree"}, "entropy_at_298_K_J_mol_K": -104.3, "parting": ["C–H 1.10 Å, order 0.94"], "forming": ["Cl–H 3.16 Å, order 0.00"], "other_bonds_between_the_two": ["Ga–Cl 2.20 Å, order 0.98"], "charge_on_the_first_reactants_atoms_e": 0.29, "spin_on_them": 0.97}]}], "rates": {"°C": [100, 200, 300, 400], "log10_rate_constant_cm3_per_molecule_and_s": {"ωB97M-V": [-9.4, -9.3, -9.3, -9.3], "PW6B95-D3(BJ)": [-9.4, -9.3, -9.3, -9.3], "PBE0-D3(BJ)": [-9.4, -9.3, -9.3, -9.3], "r²SCAN-D4": [-9.4, -9.3, -9.3, -9.3], "range": [0.0, 0.0, 0.0, 0.0]}, "ωB97M-V_log10_chance_per_collision": [0.0, 0.0, 0.0, 0.0], "ωB97M-V_limited_at_300_°C_by": "the reactants' meeting, so this is only a ceiling, and the need to line up can make the real rate far lower", "ωB97M-V_tunnelling_factor_at_the_highest_saddle": [1.0, 1.0, 1.0, 1.0]}, "doubts": ["Some of these results are doubtful; see the notes after them."], "notes_on_the_results": {"doubts": ["Its highest saddle lies below the free reactants in electronic energy, where transition-state theory overstates the rate. No barrier was sought on the way into the complex before it.", "At 100 °C and 1 bar a complex's free energy in ωB97M-V is 116 kJ/mol under both the free reactants' and the products'. So once collisions have cooled it the pair can be held there, and the products may come far more slowly than this rate, which counts only free reactants."]}, "run_times": ["search over shapes, conformers and spins, with the learned potential OrbMol-v2, 3 runs (2 to 22 atoms): 10 to 76 s each on 4 vCPUs (AMD EPYC, Intel Xeon).", "ωB97X-D3(BJ) relaxations and vibrations, and single points in four functionals, in PySCF, 2 runs (21 to 22 atoms): 920 to 1,162 s each on 8 vCPUs (AMD EPYC).", "ωB97X-D3(BJ) relaxations and vibrations, and single points in four functionals, in PySCF, 2 runs (1 to 2 atoms): 4 to 8 s each on 4 vCPUs (AMD EPYC).", "search for a reaction's path, with the learned potential OrbMol-v2, 2 runs (23 atoms): 709 to 909 s each on 16 vCPUs (AMD EPYC).", "ωB97X-D3(BJ) saddle search and vibrations, and single points in four functionals, in PySCF (23 atoms): 2,228 s on 8 vCPUs (AMD EPYC).", "ωB97X-D3(BJ) relaxation of a complex, its vibrations, and single points in four functionals, in PySCF (23 atoms): 2,743 s on 8 vCPUs (Intel Xeon)."]}